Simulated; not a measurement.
{"material": "I4/mmm Pt₂Si(112) on P6₃/mmc Li₃P(0001)", "family": "metals on semiconductors and insulators", "design": {"substrate": "Li3P", "film": "Pt2Si", "fit": 1}, "method": "One abrupt interface between two stoichiometric slabs in vacuum, at 0 K, with the film strained to the substrate. Indices are on the axes of each space group's standard setting. Each crystal was relaxed beforehand in r²SCAN+rVV10 in VASP. The learned potential PET-MAD ranked its faces and endings, and with D3 chose the arrangement, and but for magnetic metals and some other magnets set the film's thinning and inner displacements and each slab's far face, which DFT holds as they are. r²SCAN+rVV10 in our DFT code (PAW, 480 eV, dipole correction) relaxed up to 6 Å on each side of the interface, and the same atoms of each slab alone, for up to three pairs of endings. The values are those of the pair with the highest work of separation less the cost of its two cuts, which is the potential's less what the bare slabs gain in DFT. Band edges are those of the unstrained bulk crystals in HSE06, plus any spin–orbit shift from r²SCAN in VASP, lined up by the atoms' potentials in each slab's middle, and followed to the interface along any field there.", "check_against_measurements": {"summary": "The barriers were compared with published measurements on 249 pairs, whatever face was measured and with a pair's two barriers related by its measured gap, and were 0.45 eV off for electrons and 0.53 for holes (root mean square), with the largest misses on wide gaps. Their differences between two substrates under one metal beat predicting none, though for electrons only narrowly without the gaps of over 5 eV, but those between two metals on one substrate didn't: they were 0.44 eV off against 0.38, though 70% of those measured at 0.2 eV or more had the right sign. The works were compared with those of 62 pairs, mostly from liquid drops on ceramics or glass and then raised by 28% (the median by which the solid metals' calculated surface energies exceed their liquids' measured surface tensions), and were 0.76 J/m² too high on average, most of all on nitrides, SiC and diamond, and their differences were worse than predicting none (1.04 against 0.54 J/m²). The dipole is unchecked. Where two metals' barriers were calculated to differ by 0.65 eV or more, the measured difference was typically a third of that, so a ranking of metals is the calculation's, and may not hold in real contacts. The 25 electron barriers that were calculated at 0.6 eV or less, with 1.5 eV or more for holes, were 0.5 eV too low on average. About a fifth of the library was added after this comparison: most of its magnets, ordered alloys and semimetals, every crystal of over 24 atoms, and those with Pr, Nd or a noble gas. Eleven electron barriers with those metals, seven of them Cr's, were then 0.77 eV off, or 0.43 without Cr on BN, which was 2.2 eV too low. Three more were stopped unfinished.", "properties": {"electron barrier": {"bar": "missed, with an error in a change of substrate of 0.63 eV, against a bar of 0.40 and 1.31 for predicting no change", "least_change_taken_as_resolved": "0.65 eV"}, "hole barrier": {"bar": "missed, with an error in a change of substrate of 0.80 eV, against a bar of 0.40 and 1.71 for predicting no change", "least_change_taken_as_resolved": "0.8 eV"}}, "failed": {"a barrier's change between two metals on one substrate": "an error of 0.44 eV, against a bar of 0.40 and 0.38 for predicting no change", "work of separation": "an error in a change of 1.04 J/m², against a bar of 0.45 and 0.54 for predicting no change"}}, "known_limit": "Against measurements of liquid metals on crystals with a gap, this method's works of separation did worse than predicting no change. They are those of ideal, clean faces, and can be many times the measured ones, above all on diamond, SiC and nitrides.", "warnings": ["Nothing tests how far the two crystals would react in time, or whether this interface could be grown. Other faces, endings or oxygen contents can give very different values."], "caution": "Some of these results are doubtful; see the notes after them.", "substrate": {"formula": "Li3P", "space_group": "P6_3/mmc", "lattice_lengths_A": [4.221, 4.221, 7.534], "face": "(0001)", "cells_in_the_ending": 1, "outer_planes_before_relaxing": "Li, LiP at 1.3 Å, Li at 2.5 Å", "on_the_relaxed_bare_face": "each element's outermost atom lies at a depth of 0.0 Å for Li and 1.1 Å for P", "hse06_gap_eV": 1.28, "r2scan_rvv10_gap_without_spin_orbit_coupling_eV": 1.05, "spin_orbit_coupling_included": false, "bare_ionisation_energy_eV": 3.4, "bare_electron_affinity_eV": 2.11}, "film": {"formula": "Pt2Si", "space_group": "I4/mmm", "lattice_lengths_A": [3.938, 3.938, 5.954], "face": "(112)", "cells_in_the_ending": 1, "outer_planes_before_relaxing": "Pt₂Si, Pt₂Si at 2.0 Å", "on_the_relaxed_bare_face": "each element's outermost atom lies at a depth of 0.0 Å for Si and 0.1 Å for Pt", "note": "The lattice lengths are the unstrained crystal's, and the bare levels the strained film's.", "bare_work_function_eV": 5.33}, "fit": "4 cells of Pt₂Si(112) on 6 of Li₃P(0001), with [11-1] along [11-20], in 92.6 Å² and 216 atoms; the film is strained by +3.5% and −1.5% in the plane and −1.1% along its normal", "values": {"electron_barrier_eV": 0.15, "hole_barrier_eV": 1.13, "work_of_separation_J_per_m2": 1.46, "shortest_distance_across_A": 2.34, "interface_dipole_eV": 3.07}, "standard_errors": {}, "definitions": {"electron_barrier_eV": "The substrate's conduction edge less the Fermi level.", "hole_barrier_eV": "The Fermi level less the substrate's valence edge.", "work_of_separation_J_per_m2": "The energy to part the interface into two relaxed slabs, with the film still strained.", "shortest_distance_across_A": "The shortest distance between an atom of the substrate and one of the film.", "interface_dipole_eV": "How far joining raises the film's levels against the substrate's, from where a common vacuum level puts them."}, "search": ["the learned potential PET-MAD, with D3's dispersion, relaxed 32 placings, and has a work of separation of 1.87 J/m² for this one", "Li₃P ends, before relaxing and in one cell of its face, in Li, LiP at 1.3 Å, Li at 2.5 Å", "Pt₂Si ends, before relaxing and in one cell of its face, in Pt₂Si, Pt₂Si at 2.0 Å"], "other_endings": [], "bonding": "shortest distance across 2.34 Å (Pt–Li, the film's atom first); contacts within 1.17 times their covalent radii and 0.7 Å of both atoms' shortest: Pt–Li 24.8 per nm² at 2.34–2.94 Å, Si–P 2.2 per nm² at 2.39–2.49 Å, Pt–P 4.3 per nm² at 2.41–2.63 Å, Si–Li 5.4 per nm² at 2.65–2.77 Å", "structure": {"cell_A": [[4.221, 0.0, 0.0], [0.0, 21.933, 0.0], [0.0, 0.0, 46.08]], "symbols": "Li Li P Li Li Li P Li Li Li P Li Li Li P Li Li Li P Li Li Li P Li Li Li P Li Li Li P Li Li Li P Li Li Li P Li Li Li P Li Li Li P Li Li Li P Li Li Li P Li Li Li P Li Li Li P Li Li Li P Li Li Li P Li Li Li P Li Li Li P Li Li Li P Li Li Li P Li Li Li P Li Li Li P Li Li Li P Li Li Li P Li Li Li P Li Li Li P Li Li Li P Li Li Li P Li Li Li P Li Li Li P Li Li Li P Li Li Li P Li Li Li P Li Li Li P Li Pt Pt Si Pt Pt Si Pt Pt Si Pt Pt Si Pt Pt Si Pt Pt Si Pt Pt Si Pt Pt Si Pt Pt Si Pt Pt Si Pt Pt Si Pt Pt Si Pt Pt Si Pt Pt Si Pt Pt Si Pt Pt Si Pt Pt Si Pt Pt Si Pt Pt Si Pt Pt Si Pt Pt Si Pt Pt Si Pt Pt Si Pt Pt Si", "substrate_atoms": 144, "positions_from_the_learned_potential_A": [[2.11, 1.22, 6.71], [4.22, 21.93, 7.95], [4.22, 2.44, 7.84], [2.11, 1.22, 9.13], [4.22, 2.44, 10.37], [0.0, 0.0, 11.6], [2.11, 1.22, 11.6], [0.0, 2.44, 12.86], [2.11, 1.22, 14.12], [0.0, 0.0, 15.37], [0.0, 2.44, 15.37], [2.11, 1.22, 16.62], [0.0, 2.44, 17.89], [0.0, 0.0, 19.14], [2.11, 1.22, 19.14], [0.0, 2.44, 20.39], [2.11, 1.22, 21.65], [0.04, 0.0, 22.87], [0.02, 2.45, 22.94], [2.18, 1.23, 24.14], [0.13, 2.54, 25.48], [0.22, 0.12, 26.47], [2.32, 1.34, 26.63], [0.13, 2.42, 28.18], [0.0, 4.88, 6.71], [2.11, 3.66, 7.95], [2.11, 6.09, 7.84], [4.22, 4.87, 9.13], [2.11, 6.09, 10.37], [2.11, 3.66, 11.6], [4.22, 4.87, 11.6], [2.11, 6.09, 12.86], [4.22, 4.87, 14.12], [2.11, 3.66, 15.37], [2.11, 6.09, 15.37], [4.22, 4.87, 16.62], [2.11, 6.09, 17.89], [2.11, 3.66, 19.14], [4.22, 4.87, 19.14], [2.11, 6.09, 20.39], [4.22, 4.87, 21.65], [2.12, 3.66, 22.9], [2.1, 6.11, 22.87], [0.01, 4.9, 24.09], [2.08, 6.25, 25.26], [2.24, 3.7, 26.76], [0.12, 4.97, 26.6], [2.18, 6.1, 27.45], [2.11, 8.53, 6.71], [4.22, 7.31, 7.95], [4.22, 9.75, 7.84], [2.11, 8.53, 9.13], [4.22, 9.75, 10.37], [0.0, 7.31, 11.6], [2.11, 8.53, 11.6], [0.0, 9.75, 12.86], [2.11, 8.53, 14.12], [0.0, 7.31, 15.37], [0.0, 9.75, 15.37], [2.11, 8.53, 16.62], [0.0, 9.75, 17.89], [0.0, 7.31, 19.14], [2.11, 8.53, 19.14], [0.0, 9.75, 20.39], [2.11, 8.53, 21.65], [4.2, 7.33, 22.9], [4.18, 9.76, 22.92], [2.06, 8.63, 24.11], [4.14, 9.65, 25.46], [0.0, 7.38, 27.5], [2.1, 8.5, 26.62], [3.9, 9.82, 28.06], [0.0, 12.19, 6.71], [2.11, 10.97, 7.95], [2.11, 13.4, 7.84], [4.22, 12.18, 9.13], [2.11, 13.4, 10.37], [2.11, 10.97, 11.6], [4.22, 12.19, 11.6], [2.11, 13.4, 12.86], [4.22, 12.19, 14.12], [2.11, 10.97, 15.37], [2.11, 13.4, 15.37], [4.22, 12.19, 16.62], [2.11, 13.4, 17.89], [2.11, 10.97, 19.14], [4.22, 12.19, 19.14], [2.11, 13.4, 20.39], [4.22, 12.19, 21.65], [2.06, 10.97, 22.84], [2.07, 13.4, 22.94], [4.06, 12.12, 24.12], [1.9, 13.19, 25.4], [1.88, 10.91, 26.91], [3.94, 12.22, 26.61], [1.53, 13.28, 27.97], [2.11, 15.84, 6.71], [4.22, 14.62, 7.95], [4.22, 17.06, 7.84], [2.11, 15.84, 9.13], [4.22, 17.06, 10.37], [0.0, 14.62, 11.6], [2.11, 15.84, 11.6], [0.0, 17.06, 12.86], [2.11, 15.84, 14.12], [0.0, 14.62, 15.37], [0.0, 17.06, 15.37], [2.11, 15.84, 16.62], [0.0, 17.06, 17.89], [0.0, 14.62, 19.14], [2.11, 15.84, 19.14], [0.0, 17.06, 20.39], [2.11, 15.84, 21.65], [4.2, 14.6, 22.91], [0.02, 17.02, 22.99], [2.11, 15.82, 24.13], [0.15, 17.31, 25.59], [3.82, 14.64, 27.09], [1.76, 15.97, 27.31], [0.34, 18.96, 28.64], [0.0, 19.5, 6.71], [2.11, 18.28, 7.95], [2.11, 20.72, 7.84], [4.22, 19.5, 9.13], [2.11, 20.71, 10.37], [2.11, 18.28, 11.6], [4.22, 19.5, 11.6], [2.11, 20.71, 12.86], [4.22, 19.5, 14.12], [2.11, 18.28, 15.37], [2.11, 20.71, 15.37], [4.22, 19.5, 16.62], [2.11, 20.71, 17.89], [2.11, 18.28, 19.14], [4.22, 19.5, 19.14], [2.11, 20.71, 20.39], [4.22, 19.5, 21.65], [2.14, 18.26, 22.9], [2.15, 20.72, 22.77], [0.09, 19.49, 23.96], [2.25, 20.5, 25.12], [2.34, 18.46, 27.02], [0.2, 19.65, 26.3], [2.34, 20.88, 27.36], [0.67, 9.16, 39.25], [0.67, 6.49, 39.25], [2.78, 7.83, 39.37], [2.75, 6.44, 37.34], [2.75, 9.21, 37.34], [0.63, 10.57, 37.37], [0.55, 9.18, 35.36], [0.55, 6.46, 35.36], [2.66, 7.82, 35.36], [2.52, 6.46, 33.34], [2.64, 9.22, 33.37], [0.52, 10.54, 33.38], [0.41, 9.24, 31.35], [0.34, 6.52, 31.45], [2.52, 8.0, 31.29], [2.43, 6.22, 29.76], [1.82, 8.79, 28.98], [1.46, 10.99, 29.6], [0.67, 3.67, 39.25], [0.67, 1.01, 39.25], [2.78, 2.34, 39.37], [2.75, 0.95, 37.34], [2.75, 3.73, 37.34], [0.63, 5.08, 37.37], [0.55, 3.7, 35.36], [0.55, 0.98, 35.36], [2.66, 2.34, 35.36], [2.59, 0.97, 33.36], [2.51, 3.72, 33.32], [0.41, 5.08, 33.34], [0.3, 3.73, 31.33], [0.37, 1.0, 31.36], [2.47, 2.27, 31.29], [2.11, 0.99, 29.05], [2.35, 3.66, 29.41], [0.26, 5.02, 29.04], [0.67, 20.12, 39.25], [0.67, 17.46, 39.25], [2.78, 18.79, 39.37], [2.75, 17.4, 37.34], [2.75, 20.18, 37.34], [0.63, 21.53, 37.37], [0.55, 20.15, 35.36], [0.55, 17.43, 35.36], [2.66, 18.79, 35.36], [2.6, 17.38, 33.39], [2.57, 20.17, 33.41], [0.47, 21.57, 33.39], [0.39, 20.13, 31.52], [0.43, 17.43, 31.39], [2.53, 18.75, 31.44], [2.57, 17.5, 29.44], [2.44, 20.31, 29.69], [0.26, 21.49, 29.47], [0.67, 14.64, 39.25], [0.67, 11.98, 39.25], [2.78, 13.31, 39.37], [2.75, 11.92, 37.34], [2.75, 14.69, 37.34], [0.63, 16.05, 37.37], [0.55, 14.67, 35.36], [0.55, 11.94, 35.36], [2.66, 13.31, 35.36], [2.63, 11.93, 33.38], [2.63, 14.66, 33.31], [0.51, 16.01, 33.36], [0.56, 14.68, 31.33], [0.56, 11.99, 31.51], [2.67, 13.21, 31.21], [3.58, 12.12, 29.04], [2.73, 14.85, 29.47], [0.52, 16.14, 29.31]], "relaxed_positions_A": [[2.11, 1.22, 6.71], [4.22, 21.93, 7.95], [4.22, 2.44, 7.84], [2.11, 1.22, 9.13], [4.22, 2.44, 10.37], [0.0, 0.0, 11.6], [2.11, 1.22, 11.6], [0.0, 2.44, 12.86], [2.11, 1.22, 14.12], [0.0, 0.0, 15.37], [0.0, 2.44, 15.37], [2.11, 1.22, 16.62], [0.0, 2.44, 17.89], [0.0, 0.0, 19.14], [2.11, 1.22, 19.14], [0.0, 2.44, 20.39], [2.11, 1.22, 21.65], [0.04, 0.0, 22.92], [0.02, 2.45, 22.94], [2.19, 1.26, 24.19], [0.13, 2.56, 25.53], [0.2, 0.13, 26.59], [2.3, 1.35, 26.67], [0.16, 2.38, 28.26], [0.0, 4.88, 6.71], [2.11, 3.66, 7.95], [2.11, 6.09, 7.84], [4.22, 4.87, 9.13], [2.11, 6.09, 10.37], [2.11, 3.66, 11.6], [4.22, 4.87, 11.6], [2.11, 6.09, 12.86], [4.22, 4.87, 14.12], [2.11, 3.66, 15.37], [2.11, 6.09, 15.37], [4.22, 4.87, 16.62], [2.11, 6.09, 17.89], [2.11, 3.66, 19.14], [4.22, 4.87, 19.14], [2.11, 6.09, 20.39], [4.22, 4.87, 21.65], [2.13, 3.67, 22.93], [2.1, 6.11, 22.86], [0.02, 4.89, 24.11], [2.09, 6.24, 25.28], [2.25, 3.7, 26.87], [0.14, 5.0, 26.6], [2.2, 6.09, 27.48], [2.11, 8.53, 6.71], [4.22, 7.31, 7.95], [4.22, 9.75, 7.84], [2.11, 8.53, 9.13], [4.22, 9.75, 10.37], [0.0, 7.31, 11.6], [2.11, 8.53, 11.6], [0.0, 9.75, 12.86], [2.11, 8.53, 14.12], [0.0, 7.31, 15.37], [0.0, 9.75, 15.37], [2.11, 8.53, 16.62], [0.0, 9.75, 17.89], [0.0, 7.31, 19.14], [2.11, 8.53, 19.14], [0.0, 9.75, 20.39], [2.11, 8.53, 21.65], [4.2, 7.33, 22.93], [4.17, 9.76, 22.92], [2.06, 8.64, 24.14], [4.15, 9.65, 25.51], [0.02, 7.39, 27.49], [2.12, 8.51, 26.64], [3.91, 9.81, 28.1], [0.0, 12.19, 6.71], [2.11, 10.97, 7.95], [2.11, 13.4, 7.84], [4.22, 12.18, 9.13], [2.11, 13.4, 10.37], [2.11, 10.97, 11.6], [4.22, 12.19, 11.6], [2.11, 13.4, 12.86], [4.22, 12.19, 14.12], [2.11, 10.97, 15.37], [2.11, 13.4, 15.37], [4.22, 12.19, 16.62], [2.11, 13.4, 17.89], [2.11, 10.97, 19.14], [4.22, 12.19, 19.14], [2.11, 13.4, 20.39], [4.22, 12.19, 21.65], [2.05, 10.98, 22.88], [2.07, 13.4, 22.94], [4.07, 12.11, 24.14], [1.9, 13.22, 25.44], [1.89, 10.91, 26.98], [3.95, 12.21, 26.63], [1.52, 13.29, 27.99], [2.11, 15.84, 6.71], [4.22, 14.62, 7.95], [4.22, 17.06, 7.84], [2.11, 15.84, 9.13], [4.22, 17.06, 10.37], [0.0, 14.62, 11.6], [2.11, 15.84, 11.6], [0.0, 17.06, 12.86], [2.11, 15.84, 14.12], [0.0, 14.62, 15.37], [0.0, 17.06, 15.37], [2.11, 15.84, 16.62], [0.0, 17.06, 17.89], [0.0, 14.62, 19.14], [2.11, 15.84, 19.14], [0.0, 17.06, 20.39], [2.11, 15.84, 21.65], [4.2, 14.6, 22.96], [0.03, 17.01, 23.02], [2.12, 15.83, 24.19], [0.14, 17.29, 25.68], [3.83, 14.63, 27.12], [1.74, 15.89, 27.28], [0.35, 18.96, 28.69], [0.0, 19.5, 6.71], [2.11, 18.28, 7.95], [2.11, 20.72, 7.84], [4.22, 19.5, 9.13], [2.11, 20.71, 10.37], [2.11, 18.28, 11.6], [4.22, 19.5, 11.6], [2.11, 20.71, 12.86], [4.22, 19.5, 14.12], [2.11, 18.28, 15.37], [2.11, 20.71, 15.37], [4.22, 19.5, 16.62], [2.11, 20.71, 17.89], [2.11, 18.28, 19.14], [4.22, 19.5, 19.14], [2.11, 20.71, 20.39], [4.22, 19.5, 21.65], [2.15, 18.26, 22.96], [2.16, 20.71, 22.78], [0.1, 19.49, 23.99], [2.25, 20.54, 25.16], [2.32, 18.42, 27.06], [0.2, 19.65, 26.34], [2.32, 20.88, 27.41], [0.63, 9.15, 39.29], [0.62, 6.48, 39.29], [2.73, 7.82, 39.41], [2.7, 6.43, 37.38], [2.7, 9.2, 37.37], [0.58, 10.56, 37.41], [0.5, 9.17, 35.39], [0.51, 6.45, 35.39], [2.61, 7.81, 35.4], [2.52, 6.46, 33.38], [2.62, 9.21, 33.41], [0.5, 10.52, 33.43], [0.4, 9.24, 31.38], [0.37, 6.53, 31.49], [2.52, 8.0, 31.35], [2.47, 6.24, 29.79], [1.83, 8.8, 29.02], [1.48, 11.0, 29.65], [0.63, 3.66, 39.29], [0.62, 1.0, 39.29], [2.73, 2.33, 39.41], [2.7, 0.94, 37.38], [2.7, 3.72, 37.37], [0.58, 5.07, 37.41], [0.5, 3.69, 35.39], [0.51, 0.97, 35.39], [2.61, 2.33, 35.4], [2.53, 0.96, 33.39], [2.51, 3.71, 33.36], [0.4, 5.07, 33.38], [0.29, 3.73, 31.37], [0.3, 0.99, 31.38], [2.41, 2.28, 31.35], [2.2, 0.99, 29.15], [2.37, 3.69, 29.48], [0.28, 5.02, 29.09], [0.63, 20.11, 39.29], [0.62, 17.45, 39.29], [2.73, 18.78, 39.41], [2.7, 17.39, 37.38], [2.7, 20.17, 37.37], [0.58, 21.52, 37.41], [0.5, 20.14, 35.39], [0.51, 17.42, 35.39], [2.61, 18.78, 35.4], [2.59, 17.37, 33.44], [2.55, 20.17, 33.46], [0.43, 21.57, 33.43], [0.38, 20.14, 31.56], [0.44, 17.42, 31.45], [2.53, 18.74, 31.5], [2.58, 17.49, 29.49], [2.44, 20.28, 29.74], [0.26, 21.49, 29.49], [0.63, 14.63, 39.29], [0.62, 11.97, 39.29], [2.73, 13.3, 39.41], [2.7, 11.91, 37.38], [2.7, 14.68, 37.37], [0.58, 16.04, 37.41], [0.5, 14.66, 35.39], [0.51, 11.93, 35.39], [2.61, 13.3, 35.4], [2.61, 11.93, 33.42], [2.62, 14.65, 33.34], [0.5, 16.0, 33.4], [0.55, 14.68, 31.37], [0.56, 11.99, 31.55], [2.66, 13.2, 31.24], [3.57, 12.12, 29.07], [2.75, 14.84, 29.48], [0.53, 16.15, 29.33]], "largest_force_eV_per_A": 0.024}, "notes_on_the_results": {"warnings": ["The joined cell has rearranged, moving an atom of Li in Li₃P by 2.1 Å and an atom of Si in Pt₂Si by 1.5 Å, and another search could end elsewhere."]}, "run_times": ["structure search with the learned potential PET-MAD and D3 (216 atoms): 396 s on 16 vCPUs (AMD EPYC).", "r²SCAN+rVV10 potentials and edges of a bulk crystal in our DFT code (8 atoms): 4 s on 16 vCPUs (AMD EPYC).", "HSE06 band edges of a bulk crystal in our DFT code (8 atoms): 5 s on 16 vCPUs (AMD EPYC).", "r²SCAN+rVV10 relaxation of a slab in our DFT code, 3 runs (72 to 216 atoms): 101 to 621 s each on 16 vCPUs (AMD EPYC, Intel Xeon).", "r²SCAN+rVV10 single point of a slab in our DFT code, 3 runs (72 to 216 atoms): 64 to 377 s each on 16 vCPUs (AMD EPYC)."]}